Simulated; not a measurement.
{"formula": "Fr4Sb2Se5", "space_group": "Cm", "property": "relaxed structure and formation energy", "method": {"name": "r²SCAN+rVV10", "program": "dft", "known_error": "On compounds with a large volume per atom in our tests, it missed measured formation enthalpies by 0.06 eV per atom and volumes by 1.7% on average."}, "notes": ["The values with spin–orbit coupling rest on a further run, with no atom moved. All the others leave it out.", "The hull is built from a list of measured and predicted phases of these elements, in the same method. Most of those were relaxed by a learned potential and then loosely by DFT, which in a few left the potential's cell as it was.", "A label such as Fr1 counts that element's sites, in the structure's order.", "Our list of phases has no other structure of this formula, so none was compared.", "Nearly all the compounds of Fr from which the hull is built are copies of like elements' compounds, so a missing competing phase is likelier than usual.", "Francium has no stable isotope, so this crystal is radioactive.", "The gap in r²SCAN+rVV10 is typically 20 to 30% too narrow, by our tests.", "With spin–orbit coupling a gap in r²SCAN+rVV10 is usually too narrow, so it needn't be nearer the real one than the gap without."], "values": {"formation_energy_eV_per_atom": -0.964, "energy_above_hull_meV_per_atom": 33, "band_gap_eV": 2.18, "gap_is_direct": false, "least_direct_gap_eV": 2.22, "density_g_per_cm3": 5.2, "volume_Å3_per_atom": 44.46, "magnetic_order": "none", "formation_energy_with_spin_orbit_eV_per_atom": -0.964, "band_gap_with_spin_orbit_eV": 2.05, "least_direct_gap_with_spin_orbit_eV": 2.16, "dimensions_of_bonding": 3, "is_polar": true, "nearest_neighbours_Å": {"Sb–Se": 2.53, "Fr–Se": 3.57}, "neighbours": {"Fr1": "5 Se (2 at 3.64, 2 at 3.75 and 1 at 3.78 Å) [distorted FrSe₅ square pyramid]", "Fr2 and Fr3": "6 Se at 3.63 to 3.98 Å", "Fr4": "7 Se at 3.57 to 3.84 Å", "Sb1 and Sb2": "3 Se at 2.53 to 2.65 Å [SbSe₃ trigonal pyramid]", "Se1": "2 Sb at 2.63 and 2.65 Å (107° apart) and 2 Fr at 3.57 and 3.78 Å", "Se2": "1 Sb at 2.53 Å and 5 Fr at 3.63 to 3.84 Å", "Se3": "1 Sb at 2.53 Å and 6 Fr at 3.65 to 3.98 Å"}, "shortest_distances_of_other_pairs_Å": {"Fr–Sb": 3.98}, "lowest_mixture_of_other_formulas": [{"formula": "Fr3SbSe3", "space_group": "P2_13", "share_of_atoms": 0.636, "formation_energy_eV_per_atom": -1.098, "structure_is_by_analogy": true}, {"formula": "FrSbSe2", "space_group": "P2_1/c", "share_of_atoms": 0.364, "formation_energy_eV_per_atom": -0.819, "structure_is_by_analogy": true}], "energy_above_that_mixture_meV_per_atom": 33}, "structure": {"cell": {"a": 11.81, "b": 8.536, "c": 10.114, "beta": 106.37}, "sites": [["Fr", "2a", 0, 0, 0], ["Fr", "2a", 0.1127, 0, 0.5798], ["Fr", "2a", 0.3518, 0, 0.3437], ["Fr", "2a", 0.676, 0, 0.6293], ["Sb", "2a", 0.4435, 0, 0.8712], ["Sb", "2a", 0.7135, 0, 0.2505], ["Se", "2a", 0.6756, 0, 0.9819], ["Se", "4b", 0.0933, 0.2689, 0.2901], ["Se", "4b", 0.4209, 0.2231, 0.7006]], "relaxed_in": "r²SCAN+rVV10", "before_relaxation": {"source": "a guess, made by putting other elements into another crystal's structure, with its cell estimated from like compounds, by learned potentials and a fit to DFT's volumes", "space_group": "Cm", "cell": {"a": 12.102, "b": 8.56, "c": 10.233, "beta": 104.95}, "sites": [["Fr", "2a", 0, 0, 0], ["Fr", "2a", 0.1342, 0, 0.5832], ["Fr", "2a", 0.3708, 0, 0.34], ["Fr", "2a", 0.6885, 0, 0.6214], ["Sb", "2a", 0.454, 0, 0.8655], ["Sb", "2a", 0.7304, 0, 0.2418], ["Se", "2a", 0.6829, 0, 0.971], ["Se", "4b", 0.1133, 0.2655, 0.2902], ["Se", "4b", 0.4345, 0.228, 0.6953]]}}, "notes_on_the_results": {"notes": ["DFT reaches this structure both by itself and after a learned potential has taken the relaxation's first steps. No distortion of lower symmetry was looked for, except any that an order of spins or orbitals brings, so the crystal may be unstable against one.", "Through its 3 Se, each Sb shares a corner with 1 Sb (Sb–Se–Sb 107°). That count leaves out Fr.", "The formation energy is relative to bcc Fr (a calculated form, as the solid has never been made), rhombohedral Sb and trigonal Se.", "The relaxed crystal is itself among the listed phases, one built by analogy with a form of Cs₄Sb₂Se₅.", "No moments survive from a start with parallel spins.", "The band gap is indirect, from the zone-boundary point k = (0.5, 0.5, 0) to a point near k = (0.8, 0, 0.2). The least direct gap lies at the zone-boundary point k = (1, 0, −0.5). Here k is in the reciprocal axes of the conventional cell."]}, "run_times": {"relaxation_and_ground_state": ["The learned potential PET-MAD, first guess at the structure, which DFT may not use (11 atoms): 9 s on 4 vCPUs (Intel Xeon).", "r²SCAN+rVV10 single point, 3 runs (11 atoms): from 69 s (16 k-points) to 3.8 min (18 k-points, spin-polarised) on 4 vCPUs (Intel Xeon), summing to 8.6 min.", "r²SCAN+rVV10 relaxation, 4 runs (11 atoms): from 66 s (16 k-points, 4 steps) to 3.6 min (18 k-points, 11 steps) on 16 vCPUs, summing to 9.1 min.", "r²SCAN+rVV10 single point with band energies, 2 runs (11 atoms, 24 k-points): 41 s (bands at 29 k-points) and 59 s (bands at 44 k-points) on 16 vCPUs (Intel Xeon).", "r²SCAN+rVV10+SOC single point with band energies, 2 runs (11 atoms, 16 k-points): 1.9 min (bands at 12 k-points) and 15 min (with a search for the band edges over many further k-points) on 16 vCPUs.", "Together these used 7.9 vCPU-hours."]}}